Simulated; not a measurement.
{"formula": "Sn2TeAt2", "space_group": "R-3m", "property": "orbital make-up of the electronic states", "method": {"name": "r²SCAN+rVV10, with Löwdin's projections of the states", "program": "our DFT code", "known_error": "In our tests on 61 crystals, our DFT code and VASP agreed within 0.05 eV on a centre and 1 point on a share nine times in ten, but another choice of orbitals often changes a share by 10 to 60% of itself, and typically moves a centre by 0.1 eV, or by 0.3 for an early metal's d and 0.7 for a metal's p."}, "notes": ["Our DFT code projects the states on free atoms' orbitals, made orthogonal by Löwdin's method, and our own script averages over energy, so counts and shares are approximate.", "A shell's centre is the mean energy of the middle 80% of its filled states, over all its element's atoms, and its marks are the means around their 10% and 90% points. Its count includes its share of the bonds, so a formally empty shell has one too.", "Energies are from the valence-band top, and states are counted down to −17 eV. A shell may have gaps between its marks, so its centre is a mean and needn't be a level. Weight in a distant band can pull a mark far out, and the centre too.", "The shares of the highest filled and the lowest empty state are means over any states that are degenerate with them. Those within 0.3 eV can differ, since a flatter band nearby can outweigh that state.", "The rest of the states lies in shells that aren't named, such as most elements' outer s, or in no orbital, as between the atoms.", "These states are calculated without spin–orbit coupling, which would split At 6p, Sn 5p and Te 5p, and could mix or swap the make-up of the band edges.", "The remaining notes are on the crystal's structure and ground state.", "Nearly all the compounds of At from which the hull is built are copies of like elements' compounds, so a missing competing phase is likelier than usual.", "Spin–orbit coupling, left out unless a result names it, is strong in At. In our r²SCAN tests it raised four astatides' formation energies by 0.2 eV per At atom, lowered KAtF₄'s by as much, and narrowed the astatides' gaps by up to 0.9 eV.", "The ground state's two gaps alone don't show whether spin–orbit coupling has inverted the bands.", "Without spin–orbit coupling, a narrow gap in r²SCAN+rVV10 of a compound of Sb, Te, Hg or Tl can be too wide as well as too narrow.", "With spin–orbit coupling a gap in r²SCAN+rVV10 is usually too narrow, unless the bands are inverted, so it needn't be nearer the real one than the gap without."], "structure": {"cell": {"a": 4.508, "c": 32.584}, "sites": [["Sn", "6c", 0, 0, 0.3891], ["Te", "3a", 0, 0, 0], ["At", "6c", 0, 0, 0.2172]], "relaxed_in": "r²SCAN+rVV10", "starting_structure": "a guess, made by putting other elements into another crystal's structure, with its cell estimated from like compounds, by learned potentials and a fit to DFT's volumes"}, "values": {"filled_shells": {"Sn 5s": {"electrons_per_atom": 1.9, "centre_eV": -6.31, "lower_mark_eV": -8.5, "upper_mark_eV": -0.9}, "Sn 5p": {"electrons_per_atom": 1.9, "centre_eV": null, "lower_mark_eV": null, "upper_mark_eV": -1.9}, "Te 5s": {"electrons_per_atom": 1.8, "centre_eV": -11.45, "lower_mark_eV": -12.1, "upper_mark_eV": -7.8}, "Te 5p": {"electrons_per_atom": 4.4, "centre_eV": -2.87, "lower_mark_eV": -6.4, "upper_mark_eV": -0.9}, "At 6p": {"electrons_per_atom": 5.1, "centre_eV": -2.69, "lower_mark_eV": -4.6, "upper_mark_eV": -1.2}}, "shares_within_0.3_eV_of_the_valence_band_top_percent": {"Te 5p": 30, "At 6p": 30, "Sn 5s": 26, "Sn 5p": 11, "the rest": 3}, "shares_within_0.3_eV_of_the_conduction_band_bottom_percent": {"Sn 5p": 73, "Te 5s": 10, "At 6p": 7, "Te 5p": 2, "Sn 5s": 1, "the rest": 8}, "shares_of_the_highest_filled_state_percent": {"At 6p": 34, "Te 5p": 31, "Sn 5s": 28, "Sn 5p": 4, "the rest": 3}, "shares_of_the_lowest_empty_state_percent": {"Sn 5p": 76, "Te 5s": 12, "At 6p": 2, "the rest": 9}}, "ground_state": {"method": "r²SCAN+rVV10", "program": "our DFT code", "energy_above_hull_meV_per_atom": 8, "magnetic_order": "none"}, "notes_on_the_results": {"notes": ["Part of Sn 5p lies far down, among the s bands, which pull its lower mark down to −10.4 eV, and can pull its centre too, which comes out at −3.79 eV, so neither is given as a value."]}, "run_times": {"this_property": ["Our DFT code, r²SCAN+rVV10 single point with density of states (5 atoms, 8×8×8 k-mesh, 14×14×14 k-mesh for the density of states): 16 s on 16 vCPUs (AMD EPYC)."]}}